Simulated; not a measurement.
{"formula": "Fr2HgTe2", "space_group": "C2/m", "property": "Bader charges", "method": {"name": "r²SCAN+rVV10, with Bader's analysis of the density", "program": "our DFT code", "known_error": "In our tests on over 100 crystals, our DFT code's and VASP's mean charges of an element differed by 0.01 e in the median, and by about 0.3 e at most, in perchlorates, where our DFT code's match a calculation with all the electrons."}, "notes": ["A Bader charge is not an oxidation state: in a salt it's usually smaller, and in an alloy it also counts how the atoms share the space.", "Our own script averages the atoms' charges, and gives any maximum of the density on a bond between two like atoms of a non-metal or metalloid to those atoms.", "The values leave out spin–orbit coupling.", "The remaining notes are on the crystal's structure and ground state.", "Nearly all the compounds of Fr from which the hull is built are copies of like elements' compounds, so a missing competing phase is likelier than usual.", "The gap in r²SCAN+rVV10 is typically 20 to 30% too narrow, by our tests.", "With spin–orbit coupling a gap in r²SCAN+rVV10 is usually too narrow, so it needn't be nearer the real one than the gap without."], "caution": "The crystal's structure or ground state is in some doubt; see the notes after the results.", "structure": {"cell": {"a": 16.404, "b": 6.278, "c": 4.893, "beta": 105.68}, "sites": [["Fr", "4i", 0.3448, 0, 0.0953], ["Hg", "2a", 0, 0, 0], ["Te", "4i", 0.1422, 0, 0.4034]], "relaxed_in": "r²SCAN+rVV10", "starting_structure": "a guess, made by putting other elements into another crystal's structure, with its cell estimated from like compounds, by learned potentials and a fit to DFT's volumes"}, "values": {"mean_charges_e": {"Fr": 0.77, "Hg": 0.0, "Te": -0.77}, "mean_basin_volumes_Å3": {"Fr": 45.9, "Hg": 37.0, "Te": 52.9}}, "ground_state": {"method": "r²SCAN+rVV10", "program": "our DFT code", "energy_above_hull_meV_per_atom": 1, "magnetic_order": "none"}, "notes_on_the_results": {"notes": ["The basins leave out 3% of the cell, where the density is under 0.001 electrons per bohr³.", "The remaining notes are on the crystal's structure and ground state.", "The crystal's relaxation moved far from the starting structure."]}, "run_times": {"this_property": ["Our DFT code, r²SCAN+rVV10 single point with Bader charges (5 atoms, 168 k-points): 42 s on 4 vCPUs (Intel Xeon)."]}}